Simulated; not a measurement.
{"material": "P-3m1 ZrSe₂(0001) on Ama2 Sr₂GeSe₄(010)", "family": "junctions of semiconductors and insulators", "design": {"substrate": "Sr2GeSe4", "film": "ZrSe2", "fit": 1}, "method": "One abrupt interface between two stoichiometric slabs in vacuum, at 0 K, with the film strained to the substrate. Indices are on the axes of each space group's standard setting. Each crystal was relaxed beforehand in r²SCAN+rVV10 in VASP. The learned potential PET-MAD ranked its faces and endings, and with D3 chose the arrangement, and but for magnetic metals and some other magnets set the film's thinning and inner displacements and each slab's far face, which DFT holds as they are. r²SCAN+rVV10 in our DFT code (PAW, 480 eV, dipole correction) relaxed up to 6 Å on each side of the interface, and the same atoms of each slab alone, for up to three pairs of endings. The values are those of the pair with the highest work of separation less the cost of its two cuts, which is the potential's less what the bare slabs gain in DFT. Band edges are those of the unstrained bulk crystals in HSE06, plus any spin–orbit shift from r²SCAN in VASP, lined up by the atoms' potentials in each slab's middle, and followed to the interface along any field there.", "check_against_measurements": {"summary": "The valence offsets were compared with published measurements on 103 pairs, whatever face was measured, and the conduction offsets on 40, many of them derived from measured gaps. They were 0.91 and 0.93 eV off (root mean square). Half of the valence offsets were within 0.38 eV, but 19 missed by over 1 eV, and the worst by 3.9 eV. Sorted afterwards, those with a face that is said to be made neutral by a partly filled plane, or with a warning of a field, did no better than predicting no change, and those with a gap of over 6 eV were about 1.2 eV off. The work and the dipole are unchecked. About a fifth of the library was added after this comparison: most of its magnets, ordered alloys and semimetals, every crystal of over 24 atoms, and those with Pr, Nd or a noble gas.", "properties": {"valence offset": {"bar": "missed, with a mean error in a change of 0.92 eV, against a bar of 0.35 and 1.76 for predicting no change", "least_change_taken_as_resolved": "0.95 eV"}, "conduction offset": {"bar": "missed, with a mean error in a change of 0.70 eV, against a bar of 0.35 and 1.42 for predicting no change", "least_change_taken_as_resolved": "0.95 eV"}}}, "warnings": ["Nothing tests how far the two crystals would react in time, or whether this interface could be grown. Other faces, endings or oxygen contents can give very different values."], "caution": "Some of these results are doubtful; see the notes after them.", "substrate": {"formula": "Sr2GeSe4", "space_group": "Ama2", "lattice_lengths_A": [10.294, 10.559, 7.439], "face": "(010)", "cells_in_the_ending": 1, "outer_planes_before_relaxing": "Sr, Se₂ at 0.8 Å, SrSe₂ at 2.2 Å, Ge at 2.4 Å (the cut goes through a plane of Sr₂, and leaves it partly filled, with Sr)", "on_the_relaxed_bare_face": "each element's outermost atom lies at a depth of 0.0 Å for Sr, 0.1 Å for Se and 1.7 Å for Ge", "hse06_gap_eV": 2.63, "r2scan_rvv10_gap_without_spin_orbit_coupling_eV": 2.13, "spin_orbit_coupling_included": true, "bare_ionisation_energy_eV": 4.97, "bare_electron_affinity_eV": 2.34}, "film": {"formula": "ZrSe2", "space_group": "P-3m1", "lattice_lengths_A": [3.796, 3.796, 6.192], "face": "(0001)", "cells_in_the_ending": 1, "outer_planes_before_relaxing": "Se, Zr at 1.6 Å", "on_the_relaxed_bare_face": "each element's outermost atom lies at a depth of 0.0 Å for Se and 1.5 Å for Zr", "note": "The lattice lengths are the unstrained crystal's, and the bare levels the strained film's.", "hse06_gap_eV": 0.85, "r2scan_rvv10_gap_without_spin_orbit_coupling_eV": 0.6, "spin_orbit_coupling_included": true, "bare_ionisation_energy_eV": 6.0, "bare_electron_affinity_eV": 5.16}, "fit": "12 cells of ZrSe₂(0001) on 2 of Sr₂GeSe₄(010), with [11-20] along [001], in 153.2 Å² and 256 atoms; the film is strained by +4.4% and −2.0% in the plane and −0.1% along its normal", "values": {"valence_offset_eV": -0.35, "conduction_offset_eV": -2.13, "work_of_separation_J_per_m2": 0.3, "shortest_distance_across_A": 3.18, "interface_dipole_eV": 0.69, "alignment": "staggered (type II), with the lower conduction edge in ZrSe₂ and the higher valence edge in Sr₂GeSe₄"}, "standard_errors": {}, "definitions": {"valence_offset_eV": "The film's valence edge less the substrate's.", "conduction_offset_eV": "The film's conduction edge less the substrate's.", "work_of_separation_J_per_m2": "The energy to part the interface into two relaxed slabs, with the film still strained.", "shortest_distance_across_A": "The shortest distance between an atom of the substrate and one of the film.", "interface_dipole_eV": "How far joining raises the film's levels against the substrate's, from where a common vacuum level puts them."}, "search": ["the learned potential PET-MAD, with D3's dispersion, relaxed 32 placings, and has a work of separation of 0.40 J/m² for this one", "Sr₂GeSe₄ ends, before relaxing and in one cell of its face, in Sr, Se₂ at 0.8 Å, SrSe₂ at 2.2 Å, Ge at 2.4 Å (the cut goes through a plane of Sr₂, and leaves it partly filled, with Sr)", "ZrSe₂ ends, before relaxing and in one cell of its face, in Se, Zr at 1.6 Å"], "other_endings": [], "bonding": "shortest distance across 3.18 Å (Se–Sr, the film's atom first); contacts within 1.17 times their covalent radii and 0.7 Å of both atoms' shortest: Se–Sr 3.3 per nm² at 3.18–3.49 Å", "structure": {"cell_A": [[7.439, 0.0, 0.0], [0.0, 20.589, 0.0], [0.0, 0.0, 57.6]], "symbols": "Sr Se Se Sr Se Se Ge Ge Se Se Sr Se Se Sr Sr Se Se Sr Se Se Ge Ge Se Se Sr Se Se Sr Sr Se Se Sr Se Se Ge Ge Se Se Sr Se Se Sr Sr Se Se Sr Se Se Ge Ge Se Se Sr Se Se Sr Sr Se Se Sr Se Se Ge Ge Se Se Sr Se Se Sr Sr Se Se Sr Se Se Ge Ge Se Se Sr Se Se Sr Sr Se Se Sr Se Se Ge Ge Se Se Sr Se Se Sr Sr Se Se Sr Se Se Ge Ge Se Se Sr Se Se Sr Se Zr Se Se Zr Se Se Zr Se Se Zr Se Se Zr Se Se Zr Se Se Zr Se Se Zr Se Se Zr Se Se Zr Se Se Zr Se Se Zr Se Se Zr Se Se Zr Se Se Zr Se Se Zr Se Se Zr Se Se Zr Se Se Zr Se Se Zr Se Se Zr Se Se Zr Se Se Zr Se Se Zr Se Se Zr Se Se Zr Se Se Zr Se Se Zr Se Se Zr Se Se Zr Se Se Zr Se Se Zr Se Se Zr Se Se Zr Se Se Zr Se Se Zr Se Se Zr Se Se Zr Se Se Zr Se Se Zr Se Se Zr Se Se Zr Se Se Zr Se Se Zr Se Se Zr Se Se Zr Se Se Zr Se Se Zr Se", "substrate_atoms": 112, "positions_from_the_learned_potential_A": [[0.29, 0.1, 6.75], [5.98, 2.56, 6.87], [1.19, 7.54, 6.83], [3.9, 7.48, 8.27], [2.71, 0.74, 8.41], [2.92, 4.49, 8.37], [4.27, 2.56, 8.46], [0.19, 7.57, 8.98], [6.2, 9.45, 9.09], [6.27, 5.71, 9.24], [0.46, 3.07, 9.4], [5.23, 2.41, 10.63], [1.92, 7.65, 10.63], [3.65, 20.56, 11.4], [3.89, 5.06, 11.44], [1.98, 2.57, 12.14], [5.12, 7.72, 12.2], [0.41, 7.72, 13.42], [6.37, 0.63, 13.7], [6.37, 4.52, 13.7], [0.28, 2.57, 13.78], [3.99, 7.72, 14.3], [2.66, 9.67, 14.38], [2.66, 5.77, 14.38], [4.13, 2.57, 14.66], [1.4, 2.57, 15.88], [5.7, 7.72, 15.94], [0.0, 0.0, 16.68], [0.0, 5.15, 16.68], [5.7, 2.57, 17.42], [1.4, 7.72, 17.48], [4.13, 7.72, 18.7], [2.66, 0.63, 18.98], [2.66, 4.52, 18.98], [3.99, 2.57, 19.06], [0.28, 7.72, 19.57], [6.37, 9.67, 19.66], [6.37, 5.77, 19.66], [0.41, 2.57, 19.94], [5.12, 2.57, 21.16], [1.98, 7.72, 21.22], [3.8, 20.55, 21.96], [3.61, 5.08, 22.06], [1.89, 2.51, 22.7], [5.13, 7.58, 22.73], [0.37, 8.11, 24.04], [6.19, 0.55, 24.0], [6.13, 4.3, 24.32], [0.1, 2.41, 24.29], [4.13, 7.67, 24.91], [2.82, 9.63, 25.01], [2.56, 5.86, 24.97], [3.91, 2.3, 25.31], [1.08, 2.27, 26.4], [5.87, 7.65, 26.45], [0.15, 5.1, 26.92], [0.29, 10.4, 6.75], [5.98, 12.85, 6.87], [1.19, 17.84, 6.83], [3.9, 17.78, 8.27], [2.71, 11.03, 8.41], [2.92, 14.79, 8.37], [4.27, 12.86, 8.46], [0.19, 17.86, 8.98], [6.2, 19.75, 9.09], [6.27, 16.0, 9.24], [0.46, 13.37, 9.4], [5.23, 12.71, 10.63], [1.92, 17.94, 10.63], [3.65, 10.26, 11.4], [3.89, 15.35, 11.44], [1.98, 12.87, 12.14], [5.12, 18.02, 12.2], [0.41, 18.02, 13.42], [6.37, 10.92, 13.7], [6.37, 14.82, 13.7], [0.28, 12.87, 13.78], [3.99, 18.02, 14.3], [2.66, 19.96, 14.38], [2.66, 16.07, 14.38], [4.13, 12.87, 14.66], [1.4, 12.87, 15.88], [5.7, 18.02, 15.94], [0.0, 10.29, 16.68], [0.0, 15.44, 16.68], [5.7, 12.87, 17.42], [1.4, 18.02, 17.48], [4.13, 18.02, 18.7], [2.66, 10.92, 18.98], [2.66, 14.82, 18.98], [3.99, 12.87, 19.06], [0.28, 18.02, 19.57], [6.37, 19.96, 19.66], [6.37, 16.07, 19.66], [0.41, 12.87, 19.94], [5.12, 12.87, 21.16], [1.98, 18.02, 21.22], [3.81, 10.25, 22.0], [3.62, 15.36, 22.06], [1.89, 12.8, 22.73], [5.14, 17.88, 22.65], [0.4, 18.47, 23.92], [6.22, 10.85, 24.08], [6.12, 14.61, 24.36], [0.12, 12.74, 24.34], [4.16, 18.02, 24.82], [2.82, 19.96, 24.97], [2.61, 16.21, 24.93], [3.93, 12.57, 25.37], [1.11, 12.7, 26.45], [5.93, 18.11, 26.32], [0.25, 15.62, 26.86], [0.02, 4.54, 50.85], [1.88, 5.72, 49.31], [1.88, 3.45, 47.77], [0.02, 4.61, 44.76], [1.88, 5.78, 43.21], [1.88, 3.51, 41.66], [0.02, 4.61, 38.58], [1.88, 5.78, 37.03], [1.88, 3.51, 35.48], [0.01, 4.67, 32.46], [1.9, 5.91, 31.04], [1.89, 3.68, 29.37], [1.88, 1.11, 50.85], [3.74, 2.29, 49.31], [3.74, 0.02, 47.77], [1.88, 1.18, 44.76], [3.74, 2.35, 43.21], [3.74, 0.08, 41.66], [1.88, 1.18, 38.58], [3.74, 2.35, 37.03], [3.74, 0.08, 35.48], [1.9, 1.27, 32.38], [3.75, 2.42, 30.84], [3.75, 0.18, 29.27], [3.74, 4.54, 50.85], [5.6, 5.72, 49.31], [5.6, 3.45, 47.77], [3.74, 4.61, 44.76], [5.6, 5.78, 43.21], [5.6, 3.51, 41.66], [3.74, 4.61, 38.58], [5.6, 5.78, 37.03], [5.6, 3.51, 35.48], [3.77, 4.65, 32.46], [5.58, 5.91, 30.97], [5.62, 3.66, 29.28], [5.6, 1.11, 50.85], [0.02, 2.29, 49.31], [0.02, 0.02, 47.77], [5.6, 1.18, 44.76], [0.02, 2.35, 43.21], [0.02, 0.08, 41.66], [5.6, 1.18, 38.58], [0.02, 2.35, 37.03], [0.02, 0.08, 35.48], [5.59, 1.29, 32.4], [0.02, 2.43, 30.88], [0.0, 0.18, 29.31], [0.02, 18.27, 50.85], [1.88, 19.45, 49.31], [1.88, 17.18, 47.77], [0.02, 18.34, 44.76], [1.88, 19.5, 43.21], [1.88, 17.24, 41.66], [0.02, 18.34, 38.58], [1.88, 19.5, 37.03], [1.88, 17.24, 35.48], [0.03, 18.51, 32.46], [1.86, 19.62, 30.81], [1.84, 17.26, 29.36], [1.88, 14.83, 50.85], [3.74, 16.02, 49.31], [3.74, 13.75, 47.77], [1.88, 14.91, 44.76], [3.74, 16.07, 43.21], [3.74, 13.81, 41.66], [1.88, 14.91, 38.58], [3.74, 16.07, 37.03], [3.74, 13.81, 35.48], [1.9, 14.97, 32.52], [3.73, 16.16, 30.97], [3.73, 13.89, 29.37], [3.74, 18.27, 50.85], [5.6, 19.45, 49.31], [5.6, 17.18, 47.77], [3.74, 18.34, 44.76], [5.6, 19.5, 43.21], [5.6, 17.24, 41.66], [3.74, 18.34, 38.58], [5.6, 19.5, 37.03], [5.6, 17.24, 35.48], [3.71, 18.46, 32.4], [5.59, 19.6, 30.87], [5.62, 17.27, 29.46], [5.6, 14.83, 50.85], [0.02, 16.02, 49.31], [0.02, 13.75, 47.77], [5.6, 14.91, 44.76], [0.02, 16.07, 43.21], [0.02, 13.81, 41.66], [5.6, 14.91, 38.58], [0.02, 16.07, 37.03], [0.02, 13.81, 35.48], [5.56, 14.97, 32.53], [7.43, 16.19, 31.11], [7.44, 13.94, 29.49], [0.02, 11.4, 50.85], [1.88, 12.58, 49.31], [1.88, 10.32, 47.77], [0.02, 11.47, 44.76], [1.88, 12.64, 43.21], [1.88, 10.37, 41.66], [0.02, 11.47, 38.58], [1.88, 12.64, 37.03], [1.88, 10.37, 35.48], [0.01, 11.56, 32.48], [1.89, 12.71, 30.98], [1.88, 10.5, 29.38], [1.88, 7.97, 50.85], [3.74, 9.15, 49.31], [3.74, 6.88, 47.77], [1.88, 8.04, 44.76], [3.74, 9.21, 43.21], [3.74, 6.94, 41.66], [1.88, 8.04, 38.58], [3.74, 9.21, 37.03], [3.74, 6.94, 35.48], [1.88, 8.18, 32.48], [3.74, 9.29, 30.89], [3.74, 7.03, 29.4], [3.74, 11.4, 50.85], [5.6, 12.58, 49.31], [5.6, 10.32, 47.77], [3.74, 11.47, 44.76], [5.6, 12.64, 43.21], [5.6, 10.37, 41.66], [3.74, 11.47, 38.58], [5.6, 12.64, 37.03], [5.6, 10.37, 35.48], [3.74, 11.54, 32.49], [5.57, 12.7, 30.96], [5.6, 10.49, 29.36], [5.6, 7.97, 50.85], [0.02, 9.15, 49.31], [0.02, 6.88, 47.77], [5.6, 8.04, 44.76], [0.02, 9.21, 43.21], [0.02, 6.94, 41.66], [5.6, 8.04, 38.58], [0.02, 9.21, 37.03], [0.02, 6.94, 35.48], [5.61, 8.15, 32.45], [0.03, 9.36, 30.92], [0.05, 7.05, 29.42]], "relaxed_positions_A": [[0.29, 0.1, 6.75], [5.98, 2.56, 6.87], [1.19, 7.54, 6.83], [3.9, 7.48, 8.27], [2.71, 0.74, 8.41], [2.92, 4.49, 8.37], [4.27, 2.56, 8.46], [0.19, 7.57, 8.98], [6.2, 9.45, 9.09], [6.27, 5.71, 9.24], [0.46, 3.07, 9.4], [5.23, 2.41, 10.63], [1.92, 7.65, 10.63], [3.65, 20.56, 11.4], [3.89, 5.06, 11.44], [1.98, 2.57, 12.14], [5.12, 7.72, 12.2], [0.41, 7.72, 13.42], [6.37, 0.63, 13.7], [6.37, 4.52, 13.7], [0.28, 2.57, 13.78], [3.99, 7.72, 14.3], [2.66, 9.67, 14.38], [2.66, 5.77, 14.38], [4.13, 2.57, 14.66], [1.4, 2.57, 15.88], [5.7, 7.72, 15.94], [0.0, 0.0, 16.68], [0.0, 5.15, 16.68], [5.7, 2.57, 17.42], [1.4, 7.72, 17.48], [4.13, 7.72, 18.7], [2.66, 0.63, 18.98], [2.66, 4.52, 18.98], [3.99, 2.57, 19.06], [0.28, 7.72, 19.57], [6.37, 9.67, 19.66], [6.37, 5.77, 19.66], [0.41, 2.57, 19.94], [5.12, 2.57, 21.16], [1.98, 7.72, 21.22], [3.81, 20.54, 21.92], [3.64, 5.11, 22.0], [1.91, 2.51, 22.71], [5.16, 7.59, 22.75], [0.41, 8.11, 24.03], [6.21, 0.54, 24.04], [6.16, 4.32, 24.31], [0.12, 2.41, 24.3], [4.16, 7.69, 24.91], [2.84, 9.64, 25.05], [2.61, 5.84, 25.0], [3.89, 2.35, 25.18], [1.09, 2.26, 26.45], [5.89, 7.65, 26.48], [0.18, 5.11, 26.85], [0.29, 10.4, 6.75], [5.98, 12.85, 6.87], [1.19, 17.84, 6.83], [3.9, 17.78, 8.27], [2.71, 11.03, 8.41], [2.92, 14.79, 8.37], [4.27, 12.86, 8.46], [0.19, 17.86, 8.98], [6.2, 19.75, 9.09], [6.27, 16.0, 9.24], [0.46, 13.37, 9.4], [5.23, 12.71, 10.63], [1.92, 17.94, 10.63], [3.65, 10.26, 11.4], [3.89, 15.35, 11.44], [1.98, 12.87, 12.14], [5.12, 18.02, 12.2], [0.41, 18.02, 13.42], [6.37, 10.92, 13.7], [6.37, 14.82, 13.7], [0.28, 12.87, 13.78], [3.99, 18.02, 14.3], [2.66, 19.96, 14.38], [2.66, 16.07, 14.38], [4.13, 12.87, 14.66], [1.4, 12.87, 15.88], [5.7, 18.02, 15.94], [0.0, 10.29, 16.68], [0.0, 15.44, 16.68], [5.7, 12.87, 17.42], [1.4, 18.02, 17.48], [4.13, 18.02, 18.7], [2.66, 10.92, 18.98], [2.66, 14.82, 18.98], [3.99, 12.87, 19.06], [0.28, 18.02, 19.57], [6.37, 19.96, 19.66], [6.37, 16.07, 19.66], [0.41, 12.87, 19.94], [5.12, 12.87, 21.16], [1.98, 18.02, 21.22], [3.82, 10.24, 21.95], [3.65, 15.39, 21.98], [1.92, 12.82, 22.74], [5.18, 17.9, 22.68], [0.44, 18.44, 23.92], [6.25, 10.85, 24.12], [6.18, 14.64, 24.35], [0.16, 12.74, 24.36], [4.19, 18.04, 24.83], [2.84, 19.96, 25.01], [2.69, 16.18, 24.95], [3.92, 12.63, 25.2], [1.16, 12.68, 26.49], [5.97, 18.11, 26.39], [0.3, 15.59, 26.79], [0.02, 4.55, 50.89], [1.87, 5.73, 49.35], [1.88, 3.46, 47.82], [0.02, 4.62, 44.81], [1.88, 5.78, 43.26], [1.88, 3.52, 41.71], [0.02, 4.62, 38.62], [1.88, 5.78, 37.07], [1.88, 3.52, 35.52], [0.03, 4.67, 32.47], [1.91, 5.9, 31.0], [1.91, 3.68, 29.38], [1.88, 1.11, 50.89], [3.73, 2.3, 49.35], [3.74, 0.03, 47.82], [1.88, 1.19, 44.81], [3.74, 2.35, 43.26], [3.74, 0.09, 41.71], [1.88, 1.19, 38.62], [3.74, 2.35, 37.07], [3.74, 0.09, 35.52], [1.9, 1.28, 32.4], [3.75, 2.43, 30.86], [3.75, 0.18, 29.3], [3.74, 4.55, 50.89], [5.59, 5.73, 49.35], [5.6, 3.46, 47.82], [3.74, 4.62, 44.81], [5.6, 5.78, 43.26], [5.6, 3.52, 41.71], [3.74, 4.62, 38.62], [5.6, 5.78, 37.07], [5.6, 3.52, 35.52], [3.77, 4.67, 32.48], [5.6, 5.91, 30.97], [5.62, 3.66, 29.31], [5.6, 1.11, 50.89], [0.01, 2.3, 49.35], [0.02, 0.03, 47.82], [5.6, 1.19, 44.81], [0.02, 2.35, 43.26], [0.02, 0.09, 41.71], [5.6, 1.19, 38.62], [0.02, 2.35, 37.07], [0.02, 0.09, 35.52], [5.6, 1.29, 32.41], [0.03, 2.43, 30.88], [0.01, 0.18, 29.31], [0.02, 18.27, 50.89], [1.87, 19.45, 49.35], [1.88, 17.18, 47.82], [0.02, 18.34, 44.81], [1.88, 19.51, 43.26], [1.88, 17.24, 41.71], [0.02, 18.34, 38.62], [1.88, 19.51, 37.07], [1.88, 17.24, 35.52], [0.03, 18.5, 32.47], [1.86, 19.62, 30.83], [1.84, 17.28, 29.37], [1.88, 14.84, 50.89], [3.73, 16.02, 49.35], [3.74, 13.75, 47.82], [1.88, 14.91, 44.81], [3.74, 16.08, 43.26], [3.74, 13.81, 41.71], [1.88, 14.91, 38.62], [3.74, 16.08, 37.07], [3.74, 13.81, 35.52], [1.88, 14.99, 32.54], [3.73, 16.17, 30.98], [3.72, 13.9, 29.39], [3.74, 18.27, 50.89], [5.59, 19.45, 49.35], [5.6, 17.18, 47.82], [3.74, 18.34, 44.81], [5.6, 19.51, 43.26], [5.6, 17.24, 41.71], [3.74, 18.34, 38.62], [5.6, 19.51, 37.07], [5.6, 17.24, 35.52], [3.71, 18.47, 32.43], [5.59, 19.59, 30.87], [5.6, 17.28, 29.45], [5.6, 14.84, 50.89], [0.01, 16.02, 49.35], [0.02, 13.75, 47.82], [5.6, 14.91, 44.81], [0.02, 16.08, 43.26], [0.02, 13.81, 41.71], [5.6, 14.91, 38.62], [0.02, 16.08, 37.07], [0.02, 13.81, 35.52], [5.56, 14.97, 32.54], [7.42, 16.19, 31.07], [7.43, 13.93, 29.48], [0.02, 11.41, 50.89], [1.87, 12.59, 49.35], [1.88, 10.32, 47.82], [0.02, 11.48, 44.81], [1.88, 12.65, 43.26], [1.88, 10.38, 41.71], [0.02, 11.48, 38.62], [1.88, 12.65, 37.07], [1.88, 10.38, 35.52], [0.01, 11.56, 32.5], [1.88, 12.73, 30.98], [1.87, 10.5, 29.38], [1.88, 7.98, 50.89], [3.73, 9.16, 49.35], [3.74, 6.89, 47.82], [1.88, 8.05, 44.81], [3.74, 9.21, 43.26], [3.74, 6.95, 41.71], [1.88, 8.05, 38.62], [3.74, 9.21, 37.07], [3.74, 6.95, 35.52], [1.89, 8.17, 32.49], [3.74, 9.3, 30.89], [3.76, 7.04, 29.39], [3.74, 11.41, 50.89], [5.59, 12.59, 49.35], [5.6, 10.32, 47.82], [3.74, 11.48, 44.81], [5.6, 12.65, 43.26], [5.6, 10.38, 41.71], [3.74, 11.48, 38.62], [5.6, 12.65, 37.07], [5.6, 10.38, 35.52], [3.73, 11.55, 32.5], [5.57, 12.71, 30.96], [5.6, 10.49, 29.37], [5.6, 7.98, 50.89], [0.01, 9.16, 49.35], [0.02, 6.89, 47.82], [5.6, 8.05, 44.81], [0.02, 9.21, 43.26], [0.02, 6.95, 41.71], [5.6, 8.05, 38.62], [0.02, 9.21, 37.07], [0.02, 6.95, 35.52], [5.61, 8.15, 32.47], [0.03, 9.35, 30.93], [0.05, 7.07, 29.42]], "largest_force_eV_per_A": 0.014}, "notes_on_the_results": {"warnings": ["Sr₂GeSe₄'s bare levels, and so the dipole, are those of its partly filled plane, and may be far from a real surface's. So may the line-up, where the crystals hardly bond."]}, "run_times": ["structure search with the learned potential PET-MAD and D3 (256 atoms): 385 s on 16 vCPUs (AMD EPYC).", "r²SCAN+rVV10 potentials and edges of a bulk crystal in our DFT code, 2 runs (3 to 14 atoms): 6 to 10 s each on 16 vCPUs (AMD EPYC).", "HSE06 band edges of a bulk crystal in our DFT code, 2 runs (3 to 14 atoms): 7 to 34 s each on 16 vCPUs (AMD EPYC).", "r²SCAN+rVV10 relaxation of a slab in our DFT code (256 atoms): 1,949 s on 60 vCPUs (Intel Xeon).", "r²SCAN+rVV10 single point of a slab in our DFT code (256 atoms): 830 s on 60 vCPUs (Intel Xeon).", "r²SCAN+rVV10 relaxation of a slab in our DFT code, 2 runs (112 to 144 atoms): 163 to 217 s each on 16 vCPUs (Intel Xeon).", "r²SCAN+rVV10 single point of a slab in our DFT code, 2 runs (112 to 144 atoms): 217 to 275 s each on 16 vCPUs (Intel Xeon).", "r²SCAN+rVV10 relaxation of a slab in our DFT code, with no result as it stopped with an error, 2 runs: 704 to 716 s each on 16 vCPUs (AMD EPYC, Intel Xeon)."]}